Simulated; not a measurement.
{"material": "amorphous Ge₃₂Ga₁₀Se₃₇.₇Te₂₀.₃", "family": "chalcogenide glasses", "design": {"Ge": 32, "As": 0, "Sb": 0, "Si": 0, "Ga": 10, "chalcogens": {"Se": 65, "Te": 35}}, "nominal_atomic_percent": {"Ge": 32, "Ga": 10, "Se": 37.7, "Te": 20.3}, "method": "One small cell of this glass, which a learned potential quenched from the melt. r²SCAN-D3 in the DFT code relaxed the atoms without spin, in a cell whose volume the potential had set, and HSE06 was run on the result. A gap lies between a cell's highest filled and lowest empty levels at Γ. The gap without tail states leaves about four orbitals per hundred atoms out of each band. The formation energy is from the elements' crystals, with no correction. The quench is many orders of magnitude faster than any real melt's, and the glass has no hydrogen or pores, so a deposited film may be denser or lighter. This composition may crystallise or unmix when it is really melted. In tests r²SCAN-D3 lowered the potential's resting cells by 20 to 75 meV/atom, so the potential's structures are approximate.", "check_against_measurements": "None of these values has been checked against measurements.", "atoms_in_the_cell": {"Ga": 8, "Ge": 26, "Se": 30, "Te": 16}, "shows_crystalline_order": false, "formation_energy_ev_per_atom": -0.185, "r2scan_gap_ev": 0.755, "r2scan_gap_without_tail_states_ev": 1.243, "hse06_gap_ev": 1.15, "hse06_gap_without_tail_states_ev": 1.636, "relaxation": {"converged": true, "steps": 30, "energy_change_ev": -2.564, "largest_force_left_ev_per_angstrom": 0.033}, "structure_from_the_learned_potential": {"cubic_cell_side_angstrom": 13.297, "positions_angstrom": {"Ga": [[2.127, 1.983, 9.263], [1.827, 5.21, 5.223], [0.94, 8.833, 5.991], [3.353, 11.557, 4.761], [9.867, 2.238, 5.494], [5.89, 2.768, 10.135], [2.59, 1.755, 3.501], [3.159, 9.48, 11.962]], "Ge": [[11.346, 7.776, 3.396], [10.716, 1.448, 2.275], [1.419, 3.647, 12.778], [8.032, 8.013, 5.49], [7.173, 5.852, 8.367], [9.681, 10.456, 10.963], [6.636, 4.486, 3.876], [9.261, 11.635, 1.153], [12.038, 4.997, 10.566], [4.142, 12.866, 11.446], [4.686, 2.985, 7.14], [11.474, 11.026, 6.04], [5.416, 12.54, 7.826], [1.998, 6.44, 10.329], [0.485, 12.572, 5.958], [2.611, 2.901, 5.692], [10.524, 4.026, 2.159], [6.454, 6.698, 11.922], [12.763, 5.173, 2.594], [13.109, 9.118, 11.849], [1.999, 8.305, 1.952], [9.87, 12.463, 7.337], [9.775, 7.251, 13.07], [4.257, 1.786, 0.341], [11.323, 0.211, 12.072], [4.659, 7.634, 4.582]], "Se": [[7.673, 4.391, 10.224], [7.001, 6.971, 3.494], [0.214, 5.758, 8.774], [2.176, 10.811, 6.783], [5.118, 10.761, 11.553], [1.756, 8.962, 10.031], [12.756, 5.125, 5.03], [1.525, 12.79, 3.663], [5.982, 1.135, 12.001], [3.77, 3.979, 12.946], [4.915, 13.172, 5.504], [9.307, 4.94, 0.316], [1.432, 10.279, 0.194], [0.22, 9.125, 3.695], [5.893, 4.967, 6.436], [3.142, 13.056, 9.297], [11.797, 1.361, 4.43], [0.48, 2.342, 11.004], [11.263, 8.606, 1.037], [3.791, 3.808, 9.3], [9.102, 6.606, 7.136], [7.741, 8.487, 13.077], [6.493, 1.551, 8.113], [8.935, 12.614, 12.103], [8.487, 0.275, 5.753], [9.172, 4.255, 4.214], [4.835, 1.646, 2.606], [1.004, 1.832, 7.077], [2.638, 0.132, 13.182], [2.506, 7.1, 6.579]], "Te": [[4.119, 9.774, 2.982], [4.02, 7.271, 13.015], [12.085, 8.905, 7.415], [8.335, 10.825, 8.641], [11.109, 0.947, 8.837], [5.983, 7.842, 9.513], [12.201, 11.444, 10.453], [11.893, 12.492, 1.261], [10.337, 3.363, 7.801], [9.629, 9.851, 4.333], [0.375, 6.061, 12.645], [10.512, 7.328, 10.554], [0.683, 2.717, 1.828], [5.969, 9.233, 6.478], [3.127, 5.684, 3.012], [8.255, 0.58, 2.25]]}}, "structure_relaxed_by_dft": {"cubic_cell_side_angstrom": 13.297, "positions_angstrom": {"Ga": [[2.189, 2.022, 9.276], [2.038, 5.311, 5.227], [0.753, 8.971, 5.887], [3.21, 11.58, 4.717], [10.23, 2.11, 5.471], [6.002, 2.665, 10.018], [2.728, 1.768, 3.539], [3.079, 9.42, 12.014]], "Ge": [[11.208, 7.939, 3.604], [10.947, 1.815, 1.985], [1.478, 3.849, 12.766], [8.122, 7.954, 5.649], [7.197, 5.849, 8.57], [9.767, 10.267, 10.782], [7.027, 4.55, 4.076], [10.193, 11.654, 1.369], [12.346, 4.708, 10.09], [4.087, 12.778, 11.444], [4.781, 3.0, 7.057], [11.405, 10.94, 6.027], [5.223, 12.391, 7.707], [2.135, 6.468, 10.275], [0.166, 12.778, 5.662], [2.666, 2.99, 5.72], [10.792, 4.328, 2.23], [6.229, 6.371, 12.306], [13.127, 5.456, 2.525], [13.144, 9.026, 11.625], [1.602, 8.334, 1.887], [9.931, 12.382, 7.405], [9.438, 7.3, 0.093], [4.189, 1.834, 0.258], [9.245, 0.49, 12.405], [4.266, 7.832, 4.683]], "Se": [[7.856, 4.138, 10.12], [7.592, 6.921, 3.589], [0.491, 5.709, 8.512], [1.933, 10.97, 6.656], [5.078, 10.741, 11.788], [1.809, 8.99, 9.992], [13.01, 5.152, 4.924], [1.583, 12.879, 3.468], [5.963, 1.082, 11.925], [3.849, 4.031, 12.739], [4.953, 13.03, 5.396], [9.382, 4.888, 0.384], [1.239, 10.228, 0.143], [13.285, 9.428, 3.63], [6.005, 5.005, 6.542], [3.009, 13.025, 9.361], [12.051, 1.377, 4.1], [0.532, 2.491, 10.966], [11.131, 8.561, 1.151], [3.929, 3.748, 9.263], [9.164, 6.687, 7.42], [7.287, 8.189, 0.336], [6.402, 1.384, 7.964], [8.61, 11.28, 12.69], [8.759, 0.207, 5.669], [9.57, 4.232, 4.422], [4.92, 1.651, 2.459], [1.149, 1.835, 7.125], [2.562, 0.163, 13.119], [2.554, 7.409, 6.407]], "Te": [[3.858, 9.728, 2.947], [3.819, 7.27, 13.181], [11.955, 8.703, 7.317], [8.173, 10.946, 8.809], [11.167, 0.793, 9.005], [5.795, 7.549, 9.885], [12.112, 11.352, 10.659], [11.865, 0.23, 0.053], [10.586, 3.194, 7.774], [9.438, 9.976, 4.495], [0.19, 6.079, 12.409], [9.978, 7.635, 10.851], [0.814, 2.869, 1.804], [5.842, 8.818, 6.512], [3.92, 5.627, 3.36], [8.545, 0.659, 1.808]]}}, "run_times": ["a learned potential's quench at 0.5 K/ps in LAMMPS, 4 melts to a run, 4 runs (399 to 400 atoms): 7,864 to 8,768 s each on 4 vCPUs (AMD EPYC).", "a learned potential's quench of 6 small cells in LAMMPS (79 atoms): 246 s on 4 vCPUs (AMD EPYC).", "r²SCAN-D3 relaxation, 6 runs (79 to 82 atoms): 120 to 366 s each on 16 vCPUs (AMD EPYC, Intel Xeon).", "r²SCAN-D3 single point, 6 runs (79 to 82 atoms): 9 to 21 s each on 16 vCPUs (AMD EPYC, Intel Xeon).", "HSE06 single point, 6 runs (79 to 82 atoms): 29 to 47 s each on 16 vCPUs (AMD EPYC, Intel Xeon)."]}